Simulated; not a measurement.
{"subject": "Diffusion of Mg along the Σ5 (210)[001] symmetric tilt boundary of Rh (fcc)", "series": ["Solutes and the host's own atoms diffusing along the Σ5 (210)[001] symmetric tilt boundary of Rh (fcc), in which the moving element changes", "Diffusion of Mg along grain boundaries of Rh (fcc), in which the boundary changes", "Diffusion of Mg along the Σ5 (210)[001] symmetric tilt boundary of metals, in which the host changes"], "method": "Plane-wave PAW r²SCAN, at a cutoff of 450 eV, with no spin–orbit coupling, zero-point energy, tunnelling or entropy. The periodic cell has 150 sites and one defect, 8.5 Å from its images. Its size is fixed, as are the atoms at its second boundary, 13.1 Å away. The perfect crystal's cell has 108 sites, and meshes that are about as dense. A learned potential proposed the defect's forms and the hops between them, some of several atoms at once, within about 4.5 Å of the boundary. An optimiser of ours then relaxed on r²SCAN's forces the forms that might be lowest, and the forms and saddles of the lowest routes, aiming at 0.03 eV/Å, on 5 k-points and with a Gaussian smearing of 0.25 eV. Those runs had no spin. It passed by those of the host's hops that the potential, corrected by the case's DFT results, put about 0.3 eV or more under their route's top. Hops in which atoms pass from site to site in a ring round the cell were left out. Each relaxed hop was traced from end to end, in steps that move no atom by more than about 1 Å, so a short one may have no points but its ends and its top. No frequencies were calculated. Each energy is a single point on 25 k-points, with a search for lower electronic states, extrapolated from a smearing of 0.15 eV. There the program solves a few k-points and interpolates to the rest, and the search's trials take a coarser mesh. The other methods are such single points on r²SCAN's deciding structures, on 25 k-points, scaled to their own volume of Rh: PBEsol (360 eV, lengths × 0.9943) and RPBE (360 eV, lengths × 1.0142). Lengths, charges and moments are r²SCAN's. A route is a chain of hops that carries Mg on without end, at least partly along the named direction, and its migration barrier is its highest point over that defect's lowest form. A guest and its vacancy or extra atom travel together, within about half the cell's width, so routes on which they part are left out. Each activation energy counts from the lowest state in its own cell, so where the boundary binds the mover it can have a higher one than the crystal and still carry more. An activation energy adds the cost of forming that defect from the lowest state of Mg in the same cell, with the host's atoms taken from or given to the perfect crystal.", "known_errors": "In random cases without a gap, a second search, twice as hard and on another potential, changed the easiest direction's value by 0.03 eV on average (2% of the mean value), and by over 0.1 eV in 4 of 32, and the other direction's by 0.02 eV on average (1% of the mean value), and by over 0.1 eV in 3 of 32. In tests, mostly of metals' grain boundaries, a new search in a cell of about twice the area changed the easiest direction's value by 0.15 eV on average (8% of the mean value), and by over 0.1 eV in 7 of 12, and the other direction's by 0.13 eV on average (6% of the mean value), and by over 0.1 eV in 3 of 11. One ordered boundary or interface at 0 K isn't a real one, which is more disordered and has many routes.", "lab_check": "This sort missed its lab check, of activation energies in metals. Differences between guests in one metal were off by 0.41 eV, or 148% of their measured size. Differences between metals' self-diffusion were off by 0.50 eV, or 54% of their measured size. Most guests' measurements are of the triple product, which includes segregation, and were compared with the route's top over the guest in the perfect crystal. The median of three of our higher-energy boundaries stood for a polycrystal. Each was taken in its easiest direction, though a real polycrystal needs the harder ones too.", "clean_boundary": {"method": "r²SCAN", "crystal": "fcc", "sigma": 5, "disorientation_deg": 36.87, "energy_J_m2": 1.457, "excess_volume_A": 0.38, "work_of_separation_J_m2": 4.15, "roomiest_hole_radius_A": 2.2, "roomiest_hole_radius_in_the_bulk_A": 1.9, "repeat_in_coincidence_cells": 1, "found_by": "A search of 1,798 trials on interatomic potentials, ranked by the learned PET-MAD, varied the grains' slide, the boundary's number of atoms and its repeat, at the crystal's composition. r²SCAN relaxed the lowest candidates, and this is the lowest of those that ended soundly, or the simplest that ties with it."}, "doubts": ["Some of these results are doubtful; see the notes after them."], "in_the_perfect_crystal": [{"defect": "Mg on a site", "searched": {"PET-MAD": {"starts": 5, "forms": 1}, "r²SCAN": {"forms": 1}}, "forms": [{"form": "A", "Mg": {"neighbours_A": {"Rh": [2.7, 2.7, 2.7, 2.7, 2.7, 2.7, 2.7, 2.7, 2.7, 2.7, 2.7, 2.7]}, "next_atom_beyond_those_A": 3.78, "Voronoi_volume_A3": 14.0, "from_the_nearest_Rh_site_A": 0.0, "Bader_charge_e": 1.62}, "over_the_lowest_form_eV": {"r²SCAN": 0.0}}], "lowest_form_over_the_lowest_state_of_Mg_here_eV": {"r²SCAN": 0.0, "PBEsol": 0.0, "RPBE": 0.0}}, {"defect": "Mg in place of Rh, with one Rh vacancy", "searched": {"PET-MAD": {"starts": 20, "forms": 7, "paths": 19}, "r²SCAN": {"forms": 6, "paths": 2, "further_tops_looked_at": 5}}, "forms": [{"form": "A", "Mg": {"neighbours_A": {"Rh": [2.69, 2.69, 2.69, 2.69, 2.71, 2.71, 2.72, 2.72, 2.72, 2.72, 2.73, 2.76]}, "next_atom_beyond_those_A": 3.75, "Voronoi_volume_A3": 14.1, "from_the_nearest_Rh_site_A": 0.04, "Bader_charge_e": 1.62}, "emptiest_Rh_site_before_it_was_emptied": {"neighbours_A": {"Rh": [2.69, 2.69, 2.69, 2.69, 2.69, 2.69, 2.69, 2.69, 2.69, 2.69, 2.69, 2.69]}, "next_atom_beyond_those_A": 3.8, "Voronoi_volume_A3": 13.7}, "nearest_atom_to_that_site_now_A": 2.61, "Mg_to_that_A": 5.33, "over_the_lowest_form_eV": {"r²SCAN": 0.0}}, {"form": "B", "Mg": {"neighbours_A": {"Rh": [2.66, 2.66, 2.66, 2.66, 2.69, 2.69, 2.76, 2.76, 2.76, 2.76, 2.82]}, "next_atom_beyond_those_A": 3.65, "Voronoi_volume_A3": 15.4, "from_the_nearest_Rh_site_A": 0.14, "Bader_charge_e": 1.61}, "emptiest_Rh_site_before_it_was_emptied": {"neighbours_A": {"Rh": [2.69, 2.69, 2.69, 2.69, 2.69, 2.69, 2.69, 2.69, 2.69, 2.69, 2.69, 2.69]}, "next_atom_beyond_those_A": 3.8, "Voronoi_volume_A3": 13.7}, "nearest_atom_to_that_site_now_A": 2.55, "Mg_to_that_A": 2.55, "over_the_lowest_form_eV": {"r²SCAN": 0.04}}, {"form": "C", "Mg": {"neighbours_A": {"Rh": [2.7, 2.7, 2.7, 2.7, 2.7, 2.7, 2.7, 2.7, 2.7, 2.7, 2.71, 2.71]}, "next_atom_beyond_those_A": 3.78, "Voronoi_volume_A3": 14.0, "from_the_nearest_Rh_site_A": 0.0, "Bader_charge_e": 1.62}, "emptiest_Rh_site_before_it_was_emptied": {"neighbours_A": {"Rh": [2.69, 2.69, 2.69, 2.69, 2.69, 2.69, 2.69, 2.69, 2.69, 2.69, 2.69, 2.69]}, "next_atom_beyond_those_A": 3.8, "Voronoi_volume_A3": 13.7}, "nearest_atom_to_that_site_now_A": 2.64, "Mg_to_that_A": 6.58, "over_the_lowest_form_eV": {"r²SCAN": 0.08}}, {"form": "D", "Mg": {"neighbours_A": {"Rh": [2.69, 2.69, 2.7, 2.7, 2.7, 2.71, 2.71, 2.71, 2.71, 2.71, 2.72, 2.72]}, "next_atom_beyond_those_A": 3.78, "Voronoi_volume_A3": 14.0, "from_the_nearest_Rh_site_A": 0.01, "Bader_charge_e": 1.61}, "emptiest_Rh_site_before_it_was_emptied": {"neighbours_A": {"Rh": [2.69, 2.69, 2.69, 2.69, 2.69, 2.69, 2.69, 2.69, 2.69, 2.69, 2.69, 2.69]}, "next_atom_beyond_those_A": 3.8, "Voronoi_volume_A3": 13.7}, "nearest_atom_to_that_site_now_A": 2.63, "Mg_to_that_A": 4.65, "over_the_lowest_form_eV": {"r²SCAN": 0.08}}], "lowest_form_over_the_lowest_state_of_Mg_here_eV": {"r²SCAN": 1.74, "PBEsol": 1.97, "RPBE": 1.64}, "main_hops": [{"hop": 1, "between_forms": ["B", "B"], "atoms_that_move_A": [["Mg", 2.4]], "Mg_at_the_top": {"neighbours_A": {"Rh": [2.46, 2.46, 2.46, 2.47]}, "next_atom_beyond_those_A": 2.95, "Voronoi_volume_A3": 17.4, "Bader_charge_e": 1.6}, "top_over_its_two_ends_eV": {"r²SCAN": [0.67, 0.67]}, "top_over_the_lowest_form_eV": {"r²SCAN": 0.71}}, {"hop": 2, "between_forms": ["B", "D"], "atoms_that_move_A": [["Rh", 2.59]], "Rh_at_the_top": {"neighbours_A": {"Rh": [2.46, 2.46, 2.47, 2.47, 2.87, 2.91, 2.93, 2.93]}, "next_atom_beyond_those_A": 3.41, "Voronoi_volume_A3": 17.2, "Bader_charge_e": 0.05}, "top_over_its_two_ends_eV": {"r²SCAN": [1.81, 1.77]}, "top_over_the_lowest_form_eV": {"r²SCAN": 1.85}}], "lowest_route_in_any_direction": {"hops_in_a_repeat": 7, "repeat_A": 2.69, "highest_hop": 2, "migration_barrier_eV": {"r²SCAN": 1.85, "PBEsol": 1.95, "RPBE": 1.68}}}, {"defect": "Mg as an interstitial, or on a site beside an interstitial Rh atom", "not_calculated": "The learned potential put this defect's forms, and any routes that it found, over 1 eV above another's."}], "at_the_boundary": [{"defect": "Mg on a site", "searched": {"PET-MAD": {"starts": 27, "forms": 11}, "r²SCAN": {"forms": 2}}, "forms": [{"form": "A", "Mg": {"height_A": 0.04, "neighbours_A": {"Rh": [2.81, 2.81, 2.82, 2.82, 2.83, 2.83, 2.83, 2.85, 2.85, 2.85, 2.86, 2.86]}, "next_atom_beyond_those_A": 3.79, "Voronoi_volume_A3": 16.7, "from_the_nearest_Rh_site_A": 0.02, "Bader_charge_e": 1.61}, "over_the_lowest_form_eV": {"r²SCAN": 0.0}}], "lowest_form_over_the_lowest_state_of_Mg_here_eV": {"r²SCAN": 0.0, "PBEsol": 0.0, "RPBE": 0.0}}, {"defect": "Mg in place of Rh, with one Rh vacancy", "searched": {"PET-MAD": {"starts": 252, "forms": 231, "paths": 706}, "r²SCAN": {"forms": 24, "paths": 18, "further_tops_looked_at": 14}}, "forms": [{"form": "A", "Mg": {"height_A": 0.05, "neighbours_A": {"Rh": [2.7, 2.73, 2.73]}, "next_atom_beyond_those_A": 3.08, "Voronoi_volume_A3": 19.7, "from_the_nearest_Rh_site_A": 1.17, "Bader_charge_e": 1.61}, "emptiest_Rh_site_before_it_was_emptied": {"height_A": 1.15, "neighbours_A": {"Rh": [2.37, 2.58, 2.58, 2.6, 2.6, 2.65, 2.65, 2.78, 2.78, 2.85]}, "next_atom_beyond_those_A": 3.63, "Voronoi_volume_A3": 14.3}, "nearest_atom_to_that_site_now_A": 1.2, "Mg_to_that_A": 1.2, "over_the_lowest_form_eV": {"r²SCAN": 0.0}}, {"form": "B", "Mg": {"height_A": 1.32, "neighbours_A": {"Rh": [2.61, 2.67, 2.69, 2.8, 2.82, 2.85, 2.91, 3.04, 3.07, 3.24, 3.27]}, "next_atom_beyond_those_A": 3.3, "Voronoi_volume_A3": 17.8, "from_the_nearest_Rh_site_A": 0.73, "Bader_charge_e": 1.61}, "emptiest_Rh_site_before_it_was_emptied": {"height_A": 1.22, "neighbours_A": {"Rh": [2.37, 2.59, 2.59, 2.6, 2.61, 2.64, 2.64, 2.79, 2.83, 2.83]}, "next_atom_beyond_those_A": 3.64, "Voronoi_volume_A3": 14.4}, "nearest_atom_to_that_site_now_A": 2.09, "Mg_to_that_A": 2.09, "over_the_lowest_form_eV": {"r²SCAN": 0.37}}, {"form": "C", "Mg": {"height_A": 1.22, "neighbours_A": {"Rh": [2.39, 2.57, 2.61, 2.61, 2.66, 2.67, 2.7, 2.74, 2.88, 2.9]}, "next_atom_beyond_those_A": 3.61, "Voronoi_volume_A3": 14.8, "from_the_nearest_Rh_site_A": 0.09, "Bader_charge_e": 1.59}, "emptiest_Rh_site_before_it_was_emptied": {"height_A": 1.15, "neighbours_A": {"Rh": [2.37, 2.58, 2.58, 2.6, 2.6, 2.65, 2.65, 2.78, 2.78, 2.85]}, "next_atom_beyond_those_A": 3.63, "Voronoi_volume_A3": 14.3}, "nearest_atom_to_that_site_now_A": 2.09, "Mg_to_that_A": 5.1, "over_the_lowest_form_eV": {"r²SCAN": 0.99}}, {"form": "D", "Mg": {"height_A": 1.23, "neighbours_A": {"Rh": [2.39, 2.57, 2.6, 2.6, 2.66, 2.69, 2.71, 2.74, 2.88, 2.9]}, "next_atom_beyond_those_A": 3.6, "Voronoi_volume_A3": 14.8, "from_the_nearest_Rh_site_A": 0.07, "Bader_charge_e": 1.59}, "emptiest_Rh_site_before_it_was_emptied": {"height_A": 1.22, "neighbours_A": {"Rh": [2.37, 2.59, 2.59, 2.6, 2.61, 2.64, 2.64, 2.79, 2.83, 2.83]}, "next_atom_beyond_those_A": 3.64, "Voronoi_volume_A3": 14.4}, "nearest_atom_to_that_site_now_A": 2.09, "Mg_to_that_A": 4.59, "over_the_lowest_form_eV": {"r²SCAN": 0.99}}], "lowest_form_over_the_lowest_state_of_Mg_here_eV": {"r²SCAN": 0.58, "PBEsol": 0.56, "RPBE": 0.51}, "main_hops": [{"hop": 1, "between_forms": ["one that isn't listed", "one that isn't listed"], "atoms_that_move_A": [["Rh", 2.57]], "Rh_at_the_top": {"height_A": 1.14, "neighbours_A": {"Rh": [2.42, 2.51, 2.53, 2.62, 2.73, 2.75]}, "next_atom_beyond_those_A": 3.11, "Voronoi_volume_A3": 17.4, "Bader_charge_e": -0.01}, "top_over_the_lowest_form_eV": {"r²SCAN": 1.67}}, {"hop": 2, "between_forms": ["C", "A"], "atoms_that_move_A": [["Rh", 2.6], ["Rh", 2.52], ["Mg", 1.17]], "Mg_at_the_top": {"height_A": 0.76, "neighbours_A": {"Rh": [2.6, 2.67, 2.74, 2.75, 2.82, 2.82, 2.84, 2.86, 2.91, 2.91]}, "next_atom_beyond_those_A": 3.44, "Voronoi_volume_A3": 17.0, "Bader_charge_e": 1.6}, "top_over_its_two_ends_eV": {"r²SCAN": [0.7, 1.69]}, "top_over_the_lowest_form_eV": {"r²SCAN": 1.69}}, {"hop": 3, "between_forms": ["B", "D"], "atoms_that_move_A": [["Rh", 2.39], ["Mg", 2.05]], "Mg_at_the_top": {"height_A": 1.22, "neighbours_A": {"Rh": [2.48, 2.53, 2.56, 2.62, 2.67, 2.82, 2.87, 3.08]}, "next_atom_beyond_those_A": 3.17, "Voronoi_volume_A3": 16.3, "Bader_charge_e": 1.59}, "top_over_its_two_ends_eV": {"r²SCAN": [1.33, 0.71]}, "top_over_the_lowest_form_eV": {"r²SCAN": 1.7}}, {"hop": 4, "between_forms": ["C", "A"], "atoms_that_move_A": [["Rh", 2.65], ["Rh", 2.59], ["Mg", 1.17]], "Mg_at_the_top": {"height_A": 1.03, "neighbours_A": {"Rh": [2.44, 2.58, 2.66, 2.67, 2.73, 2.74, 2.78, 2.82, 2.83, 2.87]}, "next_atom_beyond_those_A": 3.56, "Voronoi_volume_A3": 15.5, "Bader_charge_e": 1.6}, "top_over_its_two_ends_eV": {"r²SCAN": [0.86, 1.85]}, "top_over_the_lowest_form_eV": {"r²SCAN": 1.85}}], "lowest_route_along_[001]": {"highest_hop": 3, "migration_barrier_eV": {"r²SCAN": 1.7, "PBEsol": 1.87, "RPBE": 1.6}}, "lowest_route_along_[1-20]": {"hops_in_a_repeat": 11, "repeat_A": {"[001]": 1.9, "[1-20]": 4.25}, "highest_hop": 4, "migration_barrier_eV": {"r²SCAN": 1.85, "PBEsol": 2.04, "RPBE": 1.75}}}, {"defect": "Mg as an interstitial, or on a site beside an interstitial Rh atom", "searched": {"PET-MAD": {"starts": 156, "forms": 29, "paths": 334}, "r²SCAN": {"forms": 5, "paths": 6, "further_tops_looked_at": 3}}, "forms": [{"form": "A", "Mg": {"height_A": 0.05, "neighbours_A": {"Rh": [2.75, 2.75, 2.79, 2.82, 2.83, 2.85, 2.88, 2.89, 2.89, 2.9, 2.98, 2.99, 3.01]}, "next_atom_beyond_those_A": 3.7, "Voronoi_volume_A3": 16.8, "from_the_nearest_Rh_site_A": 0.08, "Bader_charge_e": 1.62}, "Rh_atom_farthest_off_a_site": {"height_A": 0.09, "neighbours_A": {"Rh": [2.37, 2.38, 2.49, 2.49, 2.51, 2.51, 2.56, 2.72], "Mg": [2.75]}, "next_atom_beyond_those_A": 3.05, "Voronoi_volume_A3": 12.6, "from_the_nearest_Rh_site_A": 2.08}, "Mg_to_that_A": 2.75, "host_atoms_well_off_their_sites": 1, "over_the_lowest_form_eV": {"r²SCAN": 0.0}}, {"form": "B", "Mg": {"height_A": 0.03, "neighbours_A": {"Rh": [2.59, 2.7, 2.74, 2.8, 2.8, 2.8, 2.8, 2.93, 2.95, 2.98, 2.98, 3.03, 3.03]}, "next_atom_beyond_those_A": 3.8, "Voronoi_volume_A3": 16.2, "from_the_nearest_Rh_site_A": 0.17, "Bader_charge_e": 1.61}, "Rh_atom_farthest_off_a_site": {"height_A": 0.05, "neighbours_A": {"Rh": [2.37, 2.38, 2.49, 2.5, 2.5, 2.5, 2.71, 2.71], "Mg": [2.59]}, "next_atom_beyond_those_A": 3.13, "Voronoi_volume_A3": 12.6, "from_the_nearest_Rh_site_A": 2.08}, "Mg_to_that_A": 2.59, "host_atoms_well_off_their_sites": 1, "over_the_lowest_form_eV": {"r²SCAN": 0.02}}, {"form": "C", "Mg": {"height_A": 0.06, "neighbours_A": {"Rh": [2.35, 2.36, 2.48, 2.48, 2.49, 2.49, 2.55, 2.73, 2.73]}, "next_atom_beyond_those_A": 3.06, "Voronoi_volume_A3": 12.4, "from_the_nearest_Rh_site_A": 2.09, "Bader_charge_e": 1.58}, "over_the_lowest_form_eV": {"r²SCAN": 0.24}}, {"form": "D", "Mg": {"height_A": 1.17, "neighbours_A": {"Rh": [2.47, 2.48, 2.5, 2.58, 2.63, 2.66, 2.74, 2.77, 2.88, 2.98, 3.09]}, "next_atom_beyond_those_A": 3.53, "Voronoi_volume_A3": 14.4, "from_the_nearest_Rh_site_A": 0.24, "Bader_charge_e": 1.59}, "Rh_atom_farthest_off_a_site": {"height_A": 0.03, "neighbours_A": {"Rh": [2.34, 2.4, 2.5, 2.5, 2.52, 2.56, 2.72, 2.73], "Mg": [2.5]}, "next_atom_beyond_those_A": 3.03, "Voronoi_volume_A3": 12.6, "from_the_nearest_Rh_site_A": 2.02}, "Mg_to_that_A": 2.5, "host_atoms_well_off_their_sites": 1, "over_the_lowest_form_eV": {"r²SCAN": 0.38}}], "lowest_form_over_the_lowest_state_of_Mg_here_eV": {"r²SCAN": 1.11, "PBEsol": 1.16, "RPBE": 0.99}, "main_hops": [{"hop": 1, "between_forms": ["D", "D"], "atoms_that_move_A": [["Rh", 2.34], ["Rh", 2.34]], "Rh_at_the_top": {"height_A": 0.51, "neighbours_A": {"Rh": [2.39, 2.47, 2.51, 2.6, 2.71, 2.71, 2.74], "Mg": [2.42]}, "next_atom_beyond_those_A": 3.07, "Voronoi_volume_A3": 14.2, "Bader_charge_e": -0.21}, "top_over_its_two_ends_eV": {"r²SCAN": [0.8, 0.8]}, "top_over_the_lowest_form_eV": {"r²SCAN": 1.18}}, {"hop": 2, "between_forms": ["D", "C"], "atoms_that_move_A": [["Rh", 2.24], ["Mg", 2.19]], "Mg_at_the_top": {"height_A": 0.36, "neighbours_A": {"Rh": [2.35, 2.43, 2.49, 2.6, 2.63, 2.64, 2.65, 2.73, 2.88]}, "next_atom_beyond_those_A": 3.18, "Voronoi_volume_A3": 13.9, "Bader_charge_e": 1.58}, "top_over_its_two_ends_eV": {"r²SCAN": [0.8, 0.95]}, "top_over_the_lowest_form_eV": {"r²SCAN": 1.18}}, {"hop": 3, "between_forms": ["A", "C"], "atoms_that_move_A": [["Rh", 2.56], ["Mg", 2.33]], "Mg_at_the_top": {"height_A": 0.06, "neighbours_A": {"Rh": [2.4, 2.42, 2.42, 2.56, 2.56, 2.77, 2.8, 2.91, 2.92]}, "next_atom_beyond_those_A": 3.21, "Voronoi_volume_A3": 14.8, "Bader_charge_e": 1.59}, "top_over_its_two_ends_eV": {"r²SCAN": [1.51, 1.27]}, "top_over_the_lowest_form_eV": {"r²SCAN": 1.51}}, {"hop": 4, "between_forms": ["A", "C"], "atoms_that_move_A": [["Mg", 2.66], ["Rh", 2.64]], "Mg_at_the_top": {"height_A": 0.04, "neighbours_A": {"Rh": [2.37, 2.38, 2.38, 2.55, 2.56, 2.74, 2.81, 2.82]}, "next_atom_beyond_those_A": 3.18, "Voronoi_volume_A3": 14.9, "Bader_charge_e": 1.57}, "top_over_its_two_ends_eV": {"r²SCAN": [1.56, 1.33]}, "top_over_the_lowest_form_eV": {"r²SCAN": 1.56}}], "lowest_route_along_[001]": {"hops_in_a_repeat": 3, "repeat_A": {"[001]": 3.8, "[1-20]": 0.0}, "highest_hop": 2, "migration_barrier_eV": {"r²SCAN": 1.18, "PBEsol": 1.32, "RPBE": 1.23}}, "lowest_route_along_[1-20]": {"hops_in_a_repeat": 2, "repeat_A": {"[001]": 1.9, "[1-20]": 4.25}, "highest_hop": 4, "migration_barrier_eV": {"r²SCAN": 1.56, "PBEsol": 1.72, "RPBE": 1.54}}}], "result": {"in the perfect crystal": {"carried_in_r²SCAN_by": "Mg in place of Rh, with one Rh vacancy", "activation_energy_eV": {"r²SCAN": 3.59, "PBEsol": 3.92, "RPBE": 3.31}}, "along [001]": {"carried_in_r²SCAN_by": "Mg in place of Rh, with one Rh vacancy", "activation_energy_eV": {"r²SCAN": 2.28, "PBEsol": 2.43, "RPBE": 2.11}}, "along [1-20]": {"carried_in_r²SCAN_by": "Mg in place of Rh, with one Rh vacancy", "activation_energy_eV": {"r²SCAN": 2.43, "PBEsol": 2.61, "RPBE": 2.26}}, "segregation_energy_eV_negative_if_bound": {"r²SCAN": -0.43, "PBEsol": -0.53, "RPBE": -0.46}, "easiest_top_over_the_lowest_state_in_the_perfect_crystal_eV": {"r²SCAN": 1.85, "PBEsol": 1.91, "RPBE": 1.65}, "easiest_direction_less_the_perfect_crystal_eV": {"r²SCAN": -1.31, "PBEsol": -1.49, "RPBE": -1.2}, "agreement": "The methods agree on the sign. In r²SCAN, PBEsol and RPBE the activation energy is lower along the boundary. They span 0.29 eV, or 19% of the largest.", "with_the_segregation_energy_counted": {"about": "That difference plus the segregation energy is the change in the activation energy of the flux of Mg, while it's dilute and in equilibrium with the perfect crystal. A strongly bound one soon fills its sites, and then gains less.", "easiest_direction_less_the_perfect_crystal_eV": {"r²SCAN": -1.74, "PBEsol": -2.01, "RPBE": -1.67}, "agreement": "The methods agree on the sign. In r²SCAN, PBEsol and RPBE that flux has a lower activation energy along the boundary. They span 0.34 eV, or 17% of the largest."}, "log10_rates": {"about": "The common logarithm of (kT/h) exp(−E/kT), per second, with that activation energy as E. The prefactor is assumed, and entropies and correlation are left out, so it may be off by a few powers of ten.", "at_100_C": {"easiest direction": {"r²SCAN": -17.9, "PBEsol": -19.9, "RPBE": -15.6, "spread": 4.3}, "perfect crystal": {"r²SCAN": -35.6, "PBEsol": -40.1, "RPBE": -31.8, "spread": 8.3}}, "at_400_C": {"easiest direction": {"r²SCAN": -3.9, "PBEsol": -5.0, "RPBE": -2.7, "spread": 2.3}, "perfect crystal": {"r²SCAN": -13.7, "PBEsol": -16.2, "RPBE": -11.6, "spread": 4.6}}}}, "structures": {"of": "Mg in place of Rh, with one Rh vacancy, at the boundary, relaxed in r²SCAN", "cell_A": [[9.5016, -4.2492, 0.0], [0.0, 8.4984, 0.0], [0.0, 0.0, 26.248]], "boundary_at_z_A": 13.12, "symbols": "Rh Rh Rh Rh Rh Rh Rh Rh Rh Rh Rh Rh Rh Rh Rh Rh Rh Rh Rh Rh Rh Rh Rh Rh Rh Rh Rh Rh Rh Rh Rh Rh Rh Rh Rh Rh Rh Rh Rh Rh Rh Rh Rh Rh Rh Rh Rh Rh Rh Rh Rh Rh Rh Rh Rh Rh Rh Rh Rh Rh Rh Rh Rh Rh Rh Rh Rh Rh Rh Rh Rh Rh Rh Rh Rh Rh Rh Rh Rh Rh Rh Rh Rh Rh Rh Rh Rh Rh Rh Rh Rh Rh Rh Rh Rh Rh Rh Rh Rh Rh Rh Rh Rh Rh Rh Rh Rh Rh Rh Rh Rh Rh Rh Rh Rh Rh Rh Rh Rh Rh Rh Rh Rh Rh Rh Rh Rh Rh Rh Rh Rh Rh Rh Rh Rh Rh Rh Rh Rh Rh Rh Rh Rh Rh Rh Rh Rh Rh Mg", "lowest_form_A": [[0.95, 2.61, 1.15], [2.85, 0.88, 1.79], [2.85, 0.83, 24.38], [0.95, 2.54, 25.02], [0.95, 0.02, 26.21], [4.75, 2.61, 1.15], [6.65, 0.88, 1.79], [6.65, 0.83, 24.38], [4.75, 2.54, 25.02], [4.75, 0.02, 26.21], [2.85, 6.86, 1.15], [4.75, 5.13, 1.79], [4.75, 5.08, 24.38], [2.85, 6.79, 25.02], [2.85, 4.27, 26.21], [8.55, 2.61, 1.15], [10.45, 0.88, 1.79], [10.45, 0.83, 24.38], [8.55, 2.54, 25.02], [8.55, 0.02, 26.21], [6.65, 6.86, 1.15], [8.55, 5.13, 1.79], [8.55, 5.08, 24.38], [6.65, 6.79, 25.02], [6.65, 4.27, 26.21], [-0.95, 3.43, 2.71], [0.95, 1.71, 3.59], [2.85, 0.03, 4.39], [-0.95, 2.57, 5.27], [0.95, 0.88, 6.15], [0.95, 3.43, 6.96], [2.84, 1.74, 7.84], [0.95, 0.05, 8.72], [0.95, 2.58, 9.57], [2.79, 0.89, 10.46], [-0.94, 3.41, 11.3], [0.95, 4.42, 13.08], [-0.94, 3.38, 14.86], [2.79, 0.85, 15.71], [0.95, 2.54, 16.59], [-0.94, 4.23, 17.46], [2.84, 1.69, 18.33], [0.95, 3.38, 19.2], [0.95, 0.83, 20.01], [-0.95, 2.52, 20.9], [0.95, 4.22, 21.75], [0.95, 1.65, 22.57], [-0.95, 3.38, 23.46], [2.85, 3.43, 2.71], [4.75, 1.71, 3.59], [6.65, 0.03, 4.39], [2.85, 2.57, 5.27], [4.75, 0.88, 6.14], [4.76, 3.44, 6.94], [6.66, 1.74, 7.81], [4.74, 0.04, 8.68], [4.74, 2.59, 9.48], [6.65, 0.87, 10.35], [2.84, 3.41, 11.3], [4.75, 1.7, 11.9], [4.77, 4.24, 13.09], [4.74, 1.66, 14.27], [2.84, 3.38, 14.86], [6.65, 0.84, 15.81], [4.74, 2.55, 16.68], [2.84, 4.23, 17.46], [6.65, 1.7, 18.36], [4.76, 3.39, 19.22], [4.75, 0.83, 20.02], [2.85, 2.52, 20.9], [4.75, 4.22, 21.77], [4.75, 1.66, 22.58], [2.85, 3.38, 23.46], [0.95, 7.68, 2.7], [2.85, 5.96, 3.59], [4.75, 4.28, 4.39], [0.95, 6.82, 5.26], [2.85, 5.12, 6.15], [2.84, 7.69, 6.93], [4.75, 5.99, 7.81], [2.84, 4.27, 8.7], [2.84, 6.86, 9.48], [4.76, 5.12, 10.35], [0.95, 7.7, 11.3], [2.88, 5.95, 11.89], [2.98, 8.39, 13.09], [2.88, 5.92, 14.27], [0.95, 7.67, 14.86], [4.75, 5.08, 15.81], [2.84, 6.82, 16.68], [0.95, 8.51, 17.44], [4.75, 5.94, 18.36], [2.85, 7.64, 19.23], [2.85, 5.07, 20.01], [0.95, 6.77, 20.9], [2.85, 8.47, 21.78], [2.85, 5.9, 22.57], [0.95, 7.63, 23.47], [6.65, 3.43, 2.7], [8.55, 1.71, 3.59], [10.45, 0.02, 4.41], [6.65, 2.57, 5.26], [8.55, 0.87, 6.15], [8.56, 3.44, 6.93], [10.45, 1.74, 7.82], [8.56, 0.02, 8.7], [8.56, 2.61, 9.48], [10.45, 0.86, 10.38], [6.64, 3.43, 11.24], [8.53, 1.7, 11.89], [8.43, 4.14, 13.09], [8.52, 1.67, 14.27], [6.64, 3.39, 14.93], [10.45, 0.83, 15.78], [8.56, 2.57, 16.68], [6.66, 4.25, 17.49], [10.45, 1.7, 18.35], [8.56, 3.39, 19.23], [8.55, 0.82, 20.01], [6.65, 2.52, 20.91], [8.55, 4.22, 21.78], [8.55, 1.65, 22.57], [6.65, 3.38, 23.47], [4.75, 7.68, 2.7], [6.65, 5.96, 3.59], [8.55, 4.28, 4.39], [4.75, 6.82, 5.26], [6.66, 5.13, 6.14], [6.64, 7.69, 6.94], [8.56, 5.98, 7.84], [6.66, 4.29, 8.68], [6.66, 6.84, 9.48], [8.61, 5.14, 10.46], [4.76, 7.68, 11.24], [6.65, 5.95, 11.9], [6.63, 8.49, 13.09], [6.65, 5.91, 14.27], [4.76, 7.64, 14.93], [8.61, 5.1, 15.71], [6.66, 6.8, 16.68], [4.74, 8.49, 17.49], [8.56, 5.94, 18.33], [6.64, 7.64, 19.22], [6.66, 5.08, 20.02], [4.75, 6.77, 20.91], [6.65, 8.47, 21.77], [6.65, 5.91, 22.58], [4.75, 7.63, 23.47], [0.95, 1.72, 13.07]], "top_of_the_easiest_route_A": [[0.95, 2.61, 1.15], [2.85, 0.88, 1.79], [2.85, 0.83, 24.38], [0.95, 2.54, 25.02], [0.95, 0.02, 26.21], [4.75, 2.61, 1.15], [6.65, 0.88, 1.79], [6.65, 0.83, 24.38], [4.75, 2.54, 25.02], [4.75, 0.02, 26.21], [2.85, 6.86, 1.15], [4.75, 5.13, 1.79], [4.75, 5.08, 24.38], [2.85, 6.79, 25.02], [2.85, 4.27, 26.21], [8.55, 2.61, 1.15], [10.45, 0.88, 1.79], [10.45, 0.83, 24.38], [8.55, 2.54, 25.02], [8.55, 0.02, 26.21], [6.65, 6.86, 1.15], [8.55, 5.13, 1.79], [8.55, 5.08, 24.38], [6.65, 6.79, 25.02], [6.65, 4.27, 26.21], [-0.95, 3.43, 2.7], [0.94, 1.7, 3.58], [2.84, 0.02, 4.39], [-0.96, 2.57, 5.26], [0.94, 0.87, 6.15], [0.93, 3.44, 6.93], [2.83, 1.73, 7.81], [0.94, 0.01, 8.72], [0.94, 2.57, 9.44], [2.76, 0.88, 10.46], [1.15, 4.37, 13.2], [1.02, 1.64, 14.19], [-0.92, 3.41, 14.78], [2.86, 0.83, 15.81], [0.95, 2.56, 16.64], [-0.93, 4.25, 17.45], [2.86, 1.7, 18.35], [0.96, 3.39, 19.21], [0.96, 0.82, 20.01], [-0.94, 2.52, 20.9], [0.96, 4.22, 21.77], [0.96, 1.66, 22.57], [-0.95, 3.38, 23.46], [2.85, 3.43, 2.7], [4.75, 1.71, 3.58], [6.65, 0.02, 4.38], [2.84, 2.57, 5.25], [4.73, 0.88, 6.13], [4.74, 3.43, 6.94], [6.64, 1.73, 7.81], [4.72, 0.03, 8.66], [4.71, 2.6, 9.48], [6.56, 0.92, 10.3], [2.85, 3.43, 11.28], [4.71, 1.72, 11.9], [4.77, 4.26, 13.11], [4.75, 1.68, 14.28], [2.89, 3.4, 14.92], [6.7, 0.86, 15.76], [4.77, 2.56, 16.7], [2.85, 4.25, 17.48], [6.68, 1.7, 18.34], [4.76, 3.39, 19.23], [4.76, 0.83, 20.02], [2.86, 2.52, 20.9], [4.76, 4.22, 21.78], [4.76, 1.66, 22.58], [2.85, 3.38, 23.47], [0.95, 7.68, 2.7], [2.84, 5.96, 3.59], [4.74, 4.27, 4.39], [0.94, 6.82, 5.27], [2.85, 5.12, 6.14], [2.84, 7.68, 6.93], [4.75, 5.99, 7.8], [2.84, 4.28, 8.68], [2.85, 6.85, 9.48], [4.77, 5.14, 10.38], [0.92, 7.68, 11.33], [2.88, 5.98, 11.9], [2.89, 8.49, 13.12], [2.91, 5.95, 14.3], [0.94, 7.64, 14.8], [4.78, 5.09, 15.82], [2.85, 6.81, 16.71], [0.95, 8.49, 17.46], [4.77, 5.95, 18.36], [2.86, 7.64, 19.24], [2.86, 5.08, 20.02], [0.96, 6.77, 20.91], [2.86, 8.47, 21.78], [2.86, 5.91, 22.58], [0.95, 7.63, 23.47], [6.65, 3.43, 2.7], [8.55, 1.71, 3.59], [10.44, 0.02, 4.39], [6.64, 2.57, 5.26], [8.54, 0.88, 6.14], [8.54, 3.42, 6.96], [10.44, 1.73, 7.83], [8.54, 0.03, 8.76], [8.55, 2.53, 9.58], [10.51, 0.87, 10.38], [6.65, 3.44, 11.3], [8.47, 0.32, 11.75], [8.54, 4.26, 13.06], [8.55, 1.68, 13.96], [6.68, 3.39, 14.84], [10.44, 0.86, 15.77], [8.57, 2.55, 16.62], [6.68, 4.24, 17.46], [10.45, 1.7, 18.35], [8.56, 3.39, 19.22], [8.56, 0.83, 20.02], [6.66, 2.52, 20.91], [8.56, 4.22, 21.77], [8.56, 1.66, 22.57], [6.66, 3.38, 23.46], [4.75, 7.68, 2.7], [6.65, 5.96, 3.59], [8.54, 4.27, 4.41], [4.75, 6.82, 5.25], [6.64, 5.12, 6.14], [6.64, 7.69, 6.94], [8.54, 5.98, 7.82], [6.62, 4.26, 8.67], [6.64, 6.85, 9.46], [8.52, 5.03, 10.3], [4.76, 7.69, 11.26], [6.76, 6.05, 11.86], [6.46, 8.48, 13.2], [6.63, 5.92, 14.25], [4.74, 7.64, 14.98], [8.58, 5.1, 15.74], [6.68, 6.82, 16.68], [4.78, 8.5, 17.5], [8.56, 5.95, 18.34], [6.66, 7.64, 19.23], [6.66, 5.08, 20.01], [4.76, 6.77, 20.91], [6.66, 8.47, 21.78], [6.66, 5.9, 22.57], [4.75, 7.63, 23.47], [0.3, 2.26, 11.9]]}, "notes_on_the_results": {"doubts": ["For Mg in place of Rh, with one Rh vacancy, at the boundary: its highest hop along [1-20] moves 3 atoms at once, by 6.4 Å in all, in a cell only 8.5 Å wide, so its barrier may depend on that width."]}, "run_times": ["search for forms and paths on the learned potential PET-MAD, 27 runs (107 to 151 atoms): 2 to 2,742 s each on 8 vCPUs (AMD EPYC, AMD EPYC 9755, Intel Xeon).", "search for forms and paths on the learned potential PET-MAD, 4 runs (149 to 151 atoms): 39 to 2,565 s each on 16 vCPUs (AMD EPYC, AMD EPYC 9755).", "force constants on the learned potential PET-MAD, from which DFT's optimiser starts, 21 runs (149 to 151 atoms): 46 to 237 s each on 8 vCPUs (AMD EPYC, AMD EPYC 9755, Intel Xeon).", "r²SCAN relaxations of forms, paths and saddles in the DFT code, 26 runs (149 to 151 atoms): 12 to 89 s each on one H100.", "r²SCAN single point, with a search for lower electronic states, in the DFT code, 24 runs (107 to 151 atoms): 33 to 84 s each on one H100.", "PBEsol stresses of the perfect crystal, for its lattice, in the DFT code (1 atoms): 6 s on 16 vCPUs (AMD EPYC).", "PBEsol single point, with a search for lower electronic states, in the DFT code, 11 runs (149 to 151 atoms): 26 to 35 s each on one H100.", "RPBE stresses of the perfect crystal, for its lattice, in the DFT code (1 atoms): 5 s on 16 vCPUs (AMD EPYC).", "RPBE single point, with a search for lower electronic states, in the DFT code, 11 runs (149 to 151 atoms): 27 to 37 s each on one H100.", "r²SCAN single point, with a search for lower electronic states, in the DFT code, 2 runs (108 to 150 atoms): 39 to 61 s each on one H200.", "PBEsol single point, with a search for lower electronic states, in the DFT code (150 atoms): 33 s on one H200.", "RPBE single point, with a search for lower electronic states, in the DFT code (150 atoms): 27 s on one H200.", "r²SCAN relaxations of forms, paths and saddles in the DFT code, 8 runs (107 to 108 atoms): 243 to 603 s each on 8 vCPUs (AMD EPYC, AMD EPYC 9755, Intel Xeon, Intel Xeon 6975P-C).", "PBEsol single point, with a search for lower electronic states, in the DFT code, 5 runs (107 to 108 atoms): 139 to 614 s each on 8 vCPUs (AMD EPYC, AMD EPYC 9755, Intel Xeon Platinum 8488C).", "RPBE single point, with a search for lower electronic states, in the DFT code, 5 runs (107 to 108 atoms): 259 to 906 s each on 8 vCPUs (AMD EPYC, AMD EPYC 9755, Intel Xeon, Intel Xeon 6975P-C)."]}